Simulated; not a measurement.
{"formula": "Ca3Ni6IrB2", "space_group": "R-3m", "property": "Bader charges", "method": {"name": "r²SCAN, with Bader's analysis of the density", "program": "our DFT code", "known_error": "In our tests on over 100 crystals, our DFT code's and VASP's mean charges of an element differed by 0.01 e in the median, and by about 0.3 e at most, in perchlorates, where our DFT code's match a calculation with all the electrons."}, "notes": ["A Bader charge is not an oxidation state: in a salt it's usually smaller, and in an alloy it also counts how the atoms share the space.", "Our own script averages the atoms' charges, and gives any maximum of the density on a bond between two like atoms of a non-metal or metalloid to those atoms.", "Electrons between the atoms, as in an electride, count as an atom's unless the density has a maximum there.", "The values leave out spin–orbit coupling."], "structure": {"cell": {"a": 5.105, "c": 21.521}, "sites": [["Ca", "3a", 0, 0, 0], ["Ca", "6c", 0, 0, 0.1459], ["Ni", "18h", 0.1613, 0.8387, 0.3965], ["Ir", "3b", 0, 0, 0.5], ["B", "6c", 0, 0, 0.33]], "relaxed_in": "r²SCAN", "starting_structure": "a guess, made by putting other elements into another crystal's structure, and relaxing or resizing it with learned potentials"}, "values": {"mean_charges_e": {"Ca": 1.3, "Ni": -0.32, "Ir": -1.37, "B": -0.31}, "mean_basin_volumes_Å3": {"Ca": 12.4, "Ni": 14.0, "Ir": 24.4, "B": 8.0}}, "ground_state": {"method": "r²SCAN", "program": "our DFT code", "energy_above_hull_meV_per_atom": 0, "magnetic_order": "none"}, "run_times": {"this_property": ["Our DFT code, r²SCAN single point with Bader charges (12 atoms, 675 k-points): 49 s on 4 vCPUs (AMD EPYC)."]}}